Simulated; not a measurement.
{"reaction": "WCp2 + CH4 → WH(CH3)Cp2", "what": "Oxidative addition in the gas: the metal inserts into the C–H bond of CH4.", "abbreviations": {"Cp": "cyclopentadienyl, C5H5"}, "about": "One reaction of two uncharged molecules in the gas. The first is a precursor for atomic layer or chemical vapour deposition, a fragment of one or the product of its earlier exchanges, and the other a co-reactant, etchant, by-product or radical that it may meet. Such reactions run where doses overlap, and are only analogues of those on a surface. The reaction was listed by rule, so the same pair may react faster in another way, and its molecules may never have been made. Each is taken as a monomer, though some, such as BH3 and many of Al's, dimerise. Formulas show which atoms are joined, and no multiple bonds.", "method": {"program": "PySCF 2.15.1, in Gaussian basis sets with density fitting. Elements beyond Kr have scalar-relativistic core potentials, and lighter ones no relativity.", "search": "The learned potential OrbMol-v2 searched each molecule's shapes, conformers and spins. It sought the path from random guesses with the bonds half made, and by drawing the free molecules together, and followed each saddle down on both sides. Isomers of one complex are taken to interconvert freely.", "structures": "The lowest few forms of each molecule and the lowest path's saddles were relaxed in ωB97X-D3(BJ), in def2-TZVP with def2-SVP on C and H. So were that path's intermediates, and the reactants' complex and the deepest one where the potential binds them by over 34 kJ/mol, in one whole spin. That functional also gave the harmonic vibrations (by finite differences), the dipoles, the Mayer bond orders and the Hirshfeld charges, whose free atoms are spherical, spin-restricted Hartree–Fock ones.", "energies": "Single points on those structures in def2-TZVPD, with no counterpoise correction. ωB97M-V is the main method, and each molecule has the spin that is lowest in it. Open shells are unrestricted, and so is a singlet saddle, pair's complex or molecule with a partly filled d shell, where ωB97X-D3(BJ) finds that lower. Those states were tested for stability only in that functional, from which the others start. The d⁰ molecules of Cr, Ru and Os were tested too, unless a doubt says otherwise, but are taken as open shells only where all four functionals prefer that by 8 kJ/mol or more, since exact exchange favours it. Other singlet molecules are restricted and untested. r²SCAN has no exact exchange, and usually puts barriers too low. Spin–orbit coupling is left out, but for the levels of free O, OH and halogen atoms, which are from separate first-order PBE0 runs in our DFT code.", "thermal_terms": "Ideal gases at 1 bar, of rigid rotors with unscaled harmonic vibrations, each in one conformer. The entropy of modes under about 100 cm⁻¹ is damped by Grimme's formula. All the methods share these terms.", "rates": "Transition-state theory from the free reactants over each saddle, with Eckart's tunnelling. That is in series with their meeting, as hard spheres 5 Å across, and with the products' parting, by detailed balance with such a meeting (or for a single product, with its falling apart at kT/h). They're forward rates, in the limit of high pressure, with any complex in a steady state. An error of 10 kJ/mol changes one eightfold at 300 °C. The shared entropies' error can be tenfold too, and isn't in the spread."}, "known_errors": ["Against measurements on small molecules, ωB97M-V missed three of our five marks. Its reaction enthalpies are off by 7 kJ/mol on average (8%) in 27 cases with no transition metal, which passed, and by 20 (24%) in 14 with one, which missed. Its 16 rates of abstraction are off threefold on average, which passed. Its 12 other rates are off twentyfold, and their changes between like cases by 106%, which missed. The worst are its only two of transition metals: Ti(NMe2)4 with NH3 is ten million times too slow, for no known reason, and Fe(CO)4 with H2, which changes spin, 20,000 times too fast. Its 20 activation energies are off by 7 kJ/mol (42%), which missed. In that order CCSD(T), which lacks that Ti case, is off by 6%, 16%, elevenfold, eightfold and 21%. Four more cases have no calculated rate. Nearly all the rates are of silanes and germanes, and none is of Mo, W, Ru, Rh or Ir, nor of an exchange between centres, a silylation, an addition to an oxo or a transfer of O.", "DFT refines only the potential's lowest saddle for a stage, unless that fails. "], "molecules": {"WCp2": {"spin": "triplet", "other_spins_over_it_kJ_mol": {"singlet, as one determinant that mixes spins (⟨S²⟩ is 0.99 in ωB97M-V), so the pure spin's gap can be twice this": {"ωB97M-V": 17.7, "PW6B95-D3(BJ)": 16.2, "PBE0-D3(BJ)": 18.0, "r²SCAN-D4": 18.8}}, "charges_e": ["W +0.20"], "dipole_D": 0.37, "symmetry_number": 10}, "CH4": {"spin": "singlet", "reacting_bonds": ["C–H 1.10 Å, order 1.00"], "dipole_D": 0.0, "symmetry_number": 12}, "WH(CH3)Cp2": {"spin": "singlet", "reacting_bonds": ["W–C 2.24 Å, order 0.98", "W–H 1.70 Å, order 0.89"], "charges_e": ["W +0.25"], "dipole_D": 1.9, "symmetry_number": 1}}, "the_parted_bond_in_the_product": "C–H 2.47 Å, order 0.00", "reaction_enthalpy_at_298_K_kJ_mol": {"ωB97M-V": -72.7, "PW6B95-D3(BJ)": -78.8, "PBE0-D3(BJ)": -74.3, "r²SCAN-D4": -74.8, "range": "6.1 kJ/mol, 8% of their mean size", "signs": "agree"}, "of_which_zero_point_kJ_mol": 10.5, "reaction_entropy_at_298_K_J_mol_K": -158.3, "ωB97M-V_reaction_free_energy_at_1_bar_kJ_mol": {"100 °C": -14.0, "200 °C": 1.3, "300 °C": 16.3, "400 °C": 31.0}, "doubts": ["A single product has to lose its energy in collisions, so at a reactor's low pressure the rate can be far lower, or the product may fall apart in another way.", "The singlet path has no rate, and may lie lower, so the real rate may be far higher than the one given.", "An open 5d shell has strong spin–orbit coupling, which is left out, and can move these energies by tens of kJ/mol.", "Some of these results are doubtful; see the notes after them."], "notes_on_the_results": {"doubts": ["The rate is the triplet path's, which the products in their lowest spins can reach only by a change of spin. That crossing wasn't calculated, and can make it far slower, unless they can first form in that spin at little cost."]}, "run_times": ["search over shapes, conformers and spins, with the learned potential OrbMol-v2, 2 runs (5 to 21 atoms): 9 to 312 s each on 4 vCPUs (AMD EPYC, Intel Xeon).", "ωB97X-D3(BJ) relaxations and vibrations, and single points in four functionals, in PySCF, 2 runs (21 to 26 atoms): 4,850 to 5,001 s each on 8 vCPUs (AMD EPYC).", "ωB97X-D3(BJ) relaxations and vibrations, and single points in four functionals, in PySCF (5 atoms): 15 s on 4 vCPUs (AMD EPYC).", "search over shapes, conformers and spins, with the learned potential OrbMol-v2 (26 atoms): 211 s on 16 vCPUs (AMD EPYC).", "search for a reaction's path, with the learned potential OrbMol-v2, 4 runs (26 atoms): 961 to 1,543 s each on 16 vCPUs (AMD EPYC, Intel Xeon).", "ωB97X-D3(BJ) single points along a path, and a saddle search from its top, in PySCF (26 atoms): 5,777 s on 8 vCPUs (AMD EPYC).", "ωB97X-D3(BJ) saddle search and vibrations, and single points in four functionals, in PySCF, 2 runs (26 atoms): 2,675 to 5,119 s each on 8 vCPUs (AMD EPYC)."]}